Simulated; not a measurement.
{"material": "F-43m BAs(110) on F-43m SiGe(110)", "family": "junctions of semiconductors and insulators", "design": {"substrate": "SiGe", "film": "BAs", "fit": 1}, "method": "One abrupt interface between two stoichiometric slabs in vacuum, at 0 K, with the film strained to the substrate. Indices are on the axes of each space group's standard setting. Each crystal was relaxed beforehand in r²SCAN+rVV10 in VASP. The learned potential PET-MAD ranked its faces and endings, and with D3 chose the arrangement, and but for magnetic metals and some other magnets set the film's thinning and inner displacements and each slab's far face, which DFT holds as they are. r²SCAN+rVV10 in our DFT code (PAW, 480 eV, dipole correction) relaxed up to 6 Å on each side of the interface, and the same atoms of each slab alone, for up to three pairs of endings. The values are those of the pair with the highest work of separation less the cost of its two cuts, which is the potential's less what the bare slabs gain in DFT. Band edges are those of the unstrained bulk crystals in HSE06, plus any spin–orbit shift from r²SCAN in VASP, lined up by the atoms' potentials in each slab's middle, and followed to the interface along any field there.", "check_against_measurements": {"summary": "The valence offsets were compared with published measurements on 103 pairs, whatever face was measured, and the conduction offsets on 40, many of them derived from measured gaps. They were 0.91 and 0.93 eV off (root mean square). Half of the valence offsets were within 0.38 eV, but 19 missed by over 1 eV, and the worst by 3.9 eV. Sorted afterwards, those with a face that is said to be made neutral by a partly filled plane, or with a warning of a field, did no better than predicting no change, and those with a gap of over 6 eV were about 1.2 eV off. The work and the dipole are unchecked. About a fifth of the library was added after this comparison: most of its magnets, ordered alloys and semimetals, every crystal of over 24 atoms, and those with Pr, Nd or a noble gas.", "properties": {"valence offset": {"bar": "missed, with a mean error in a change of 0.92 eV, against a bar of 0.35 and 1.76 for predicting no change", "least_change_taken_as_resolved": "0.95 eV"}, "conduction offset": {"bar": "missed, with a mean error in a change of 0.70 eV, against a bar of 0.35 and 1.42 for predicting no change", "least_change_taken_as_resolved": "0.95 eV"}}}, "known_limit": "Our DFT code often warns that a k-mesh, which is shifted off Γ, lacks the crystal's symmetry. For 107 bulk crystals with that warning, the HSE06 gaps were within 0.1 eV of VASP's. Its effect on the slabs is untested.", "warnings": ["Nothing tests how far the two crystals would react in time, or whether this interface could be grown. Other faces, endings or oxygen contents can give very different values."], "caution": "Some of these results are doubtful; see the notes after them.", "substrate": {"formula": "SiGe", "space_group": "F-43m", "lattice_lengths_A": [5.53, 5.53, 5.53], "face": "(110)", "cells_in_the_ending": 1, "outer_planes_before_relaxing": "SiGe, SiGe at 2.0 Å", "on_the_relaxed_bare_face": "each element's outermost atom lies at a depth of 0.0 Å for Ge and 0.8 Å for Si", "hse06_gap_eV": 1.01, "r2scan_rvv10_gap_without_spin_orbit_coupling_eV": 0.72, "spin_orbit_coupling_included": true, "bare_ionisation_energy_eV": 5.11, "bare_electron_affinity_eV": 4.1}, "film": {"formula": "BAs", "space_group": "F-43m", "lattice_lengths_A": [4.78, 4.78, 4.78], "face": "(110)", "cells_in_the_ending": 1, "outer_planes_before_relaxing": "BAs, BAs at 1.7 Å", "on_the_relaxed_bare_face": "each element's outermost atom lies at a depth of 0.0 Å for As and 0.5 Å for B", "note": "The lattice lengths are the unstrained crystal's, and the bare levels the strained film's.", "hse06_gap_eV": 1.75, "r2scan_rvv10_gap_without_spin_orbit_coupling_eV": 1.34, "spin_orbit_coupling_included": true, "bare_ionisation_energy_eV": 5.46, "bare_electron_affinity_eV": 3.71}, "fit": "4 cells of BAs(110) on 3 of SiGe(110), with [1-10] along [1-1-2], in 64.9 Å² and 190 atoms; the film is strained by +0.2% and +0.2% in the plane and +0.1% along its normal", "values": {"valence_offset_eV": 0.25, "conduction_offset_eV": 0.99, "work_of_separation_J_per_m2": 2.0, "shortest_distance_across_A": 2.02, "interface_dipole_eV": 0.6, "alignment": "staggered (type II), with the lower conduction edge in SiGe and the higher valence edge in BAs"}, "standard_errors": {}, "definitions": {"valence_offset_eV": "The film's valence edge less the substrate's.", "conduction_offset_eV": "The film's conduction edge less the substrate's.", "work_of_separation_J_per_m2": "The energy to part the interface into two relaxed slabs, with the film still strained.", "shortest_distance_across_A": "The shortest distance between an atom of the substrate and one of the film.", "interface_dipole_eV": "How far joining raises the film's levels against the substrate's, from where a common vacuum level puts them."}, "search": ["the learned potential PET-MAD, with D3's dispersion, relaxed 32 placings, and has a work of separation of 1.98 J/m² for this one", "SiGe ends, before relaxing and in one cell of its face, in SiGe, SiGe at 2.0 Å", "BAs ends, before relaxing and in one cell of its face, in BAs, BAs at 1.7 Å", "the far face of SiGe, away from the interface, is capped with hydrogen, which the count of atoms includes"], "other_endings": [], "bonding": "shortest distance across 2.02 Å (B–Si, the film's atom first); contacts within 1.17 times their covalent radii and 0.7 Å of both atoms' shortest: B–Si 3.1 per nm² at 2.02–2.05 Å, B–Ge 3.1 per nm² at 2.06–2.12 Å, As–Si 1.5 per nm² at 2.33 Å, As–Ge 3.1 per nm² at 2.50–2.76 Å", "structure": {"cell_A": [[3.911, 5.53, 0.0], [-7.821, 5.53, 0.0], [0.0, 0.0, 60.48]], "symbols": "Ge Si Ge Si Ge Si Ge Si Ge Si Ge Si Ge Si Ge Si Ge Si Ge Si Ge Si Ge Si H H Ge Si Ge Si Ge Si Ge Si Ge Si Ge Si Ge Si Ge Si Ge Si Ge Si Ge Si Ge Si H H Ge Si Ge Si Ge Si Ge Si Ge Si Ge Si Ge Si Ge Si Ge Si Ge Si Ge Si Ge Si H H B As B As B As B As B As B As B As B As B As B As B As B As B As B As B As B As B As B As B As B As B As B As B As B As B As B As B As B As B As B As B As B As B As B As B As B As B As B As B As B As B As B As B As B As B As B As B As B As B As B As B As B As B As B As B As B As", "substrate_atoms": 78, "positions_from_the_learned_potential_A": [[-1.95, 8.28, 8.12], [0.01, 6.93, 8.11], [-3.9, 5.53, 10.04], [-5.86, 4.15, 10.04], [-1.95, 8.3, 12.0], [-3.91, 6.91, 11.99], [-3.91, 5.53, 13.95], [-1.96, 9.68, 13.95], [-1.96, 8.3, 15.91], [-3.91, 6.91, 15.91], [-3.91, 11.06, 17.86], [-1.96, 9.68, 17.86], [-1.96, 8.3, 19.82], [-3.91, 6.91, 19.82], [-3.91, 5.53, 21.77], [-1.96, 9.68, 21.77], [-1.96, 8.3, 23.73], [-3.91, 6.91, 23.73], [-3.9, 5.53, 25.66], [-5.86, 4.17, 25.65], [-1.92, 8.24, 27.53], [-3.96, 7.05, 27.52], [-3.85, 5.46, 29.22], [-5.78, 4.11, 29.42], [-1.95, 9.17, 6.87], [0.01, 6.05, 6.9], [-5.86, 8.28, 8.12], [-3.9, 6.93, 8.11], [-7.81, 5.53, 10.04], [1.96, 4.15, 10.04], [-5.86, 8.3, 12.0], [0.0, 1.38, 11.99], [0.0, 0.0, 13.95], [1.96, 4.15, 13.95], [1.96, 2.77, 15.91], [0.0, 1.38, 15.91], [-0.0, 5.53, 17.86], [1.96, 4.15, 17.86], [-5.87, 8.3, 19.82], [-0.0, 1.38, 19.82], [0.0, 0.0, 21.77], [1.96, 4.15, 21.77], [-5.87, 8.3, 23.73], [-0.0, 1.38, 23.73], [0.02, 0.03, 25.69], [1.96, 4.18, 25.68], [1.95, 2.92, 27.7], [0.09, 1.43, 27.65], [-7.57, 5.61, 29.58], [2.06, 4.38, 29.69], [1.96, 3.64, 6.87], [-3.9, 6.05, 6.9], [-1.95, 2.75, 8.12], [0.01, 1.4, 8.11], [0.01, 5.53, 10.04], [-1.95, 4.15, 10.04], [-1.95, 2.77, 12.0], [0.0, 6.91, 11.99], [-0.0, 5.53, 13.95], [-1.96, 4.15, 13.95], [-1.96, 2.77, 15.91], [-0.0, 6.91, 15.91], [-3.91, 5.53, 17.86], [-1.96, 4.15, 17.86], [-1.96, 2.77, 19.82], [0.0, 6.91, 19.82], [-0.0, 5.53, 21.77], [-1.96, 4.15, 21.77], [-1.96, 2.77, 23.73], [0.0, 6.91, 23.73], [-0.03, 5.49, 25.69], [-1.98, 4.08, 25.75], [-1.99, 2.6, 27.71], [-0.06, 6.78, 27.7], [-0.25, 5.47, 29.76], [-2.09, 3.89, 29.7], [-1.95, 3.64, 6.87], [0.01, 0.52, 6.9], [1.28, 6.69, 53.08], [-0.51, 5.89, 53.61], [2.48, 3.77, 51.79], [2.5, 5.83, 51.77], [1.5, 6.54, 50.07], [-0.46, 5.85, 50.08], [-1.43, 6.53, 48.4], [2.48, 5.84, 48.4], [1.5, 6.53, 46.71], [-0.45, 5.84, 46.71], [-1.43, 6.53, 45.01], [2.48, 5.84, 45.01], [1.5, 6.53, 43.32], [-0.45, 5.84, 43.32], [2.48, 3.77, 41.63], [2.48, 5.84, 41.63], [1.5, 6.53, 39.94], [-0.45, 5.84, 39.94], [-1.43, 6.53, 38.25], [2.48, 5.84, 38.25], [1.5, 6.53, 36.56], [-0.45, 5.84, 36.56], [-1.47, 6.54, 34.89], [2.5, 5.83, 34.91], [1.42, 6.58, 33.37], [-0.47, 5.84, 33.25], [-1.25, 6.49, 31.45], [2.33, 5.88, 31.76], [-2.63, 9.46, 53.08], [-4.42, 8.65, 53.61], [-1.43, 6.54, 51.79], [-1.41, 8.6, 51.77], [-2.41, 9.3, 50.07], [-4.37, 8.61, 50.08], [2.48, 3.77, 48.4], [-1.43, 8.61, 48.4], [-2.41, 9.3, 46.71], [-4.36, 8.61, 46.71], [2.48, 3.77, 45.01], [-1.43, 8.61, 45.01], [-2.41, 9.3, 43.32], [-4.36, 8.61, 43.32], [-1.43, 6.53, 41.63], [-1.43, 8.61, 41.63], [-2.41, 9.3, 39.94], [-4.36, 8.61, 39.94], [2.48, 3.77, 38.25], [-1.43, 8.61, 38.25], [-2.41, 9.3, 36.56], [-4.36, 8.61, 36.56], [2.51, 3.76, 34.84], [-1.45, 8.61, 34.86], [-2.35, 9.28, 33.1], [-4.33, 8.6, 33.08], [2.28, 3.8, 31.61], [-1.22, 8.57, 31.44], [-0.68, 3.93, 53.08], [-2.47, 3.12, 53.61], [0.52, 1.01, 51.79], [0.55, 3.07, 51.77], [-0.46, 3.77, 50.07], [-2.41, 3.08, 50.08], [-3.39, 3.77, 48.4], [0.52, 3.08, 48.4], [-0.46, 3.77, 46.71], [-2.41, 3.08, 46.71], [-3.39, 3.77, 45.01], [0.52, 3.08, 45.01], [-0.46, 3.77, 43.32], [-2.41, 3.08, 43.32], [0.52, 1.0, 41.63], [0.52, 3.08, 41.63], [-0.46, 3.77, 39.94], [-2.41, 3.08, 39.94], [-3.39, 3.77, 38.25], [0.52, 3.08, 38.25], [-0.46, 3.77, 36.56], [-2.41, 3.08, 36.56], [-3.42, 3.79, 34.89], [0.56, 3.06, 34.89], [-0.47, 3.76, 33.28], [-2.4, 3.09, 33.27], [-3.16, 3.77, 31.5], [0.38, 3.03, 31.59], [-4.59, 6.69, 53.08], [-6.38, 5.89, 53.61], [-3.39, 3.77, 51.79], [-3.36, 5.83, 51.77], [-4.37, 6.54, 50.07], [-6.32, 5.85, 50.08], [0.52, 1.0, 48.4], [-3.39, 5.84, 48.4], [-4.37, 6.53, 46.71], [-6.32, 5.84, 46.71], [0.52, 1.0, 45.01], [-3.39, 5.84, 45.01], [-4.37, 6.53, 43.32], [-6.32, 5.84, 43.32], [-3.39, 3.77, 41.63], [-3.39, 5.84, 41.63], [-4.37, 6.53, 39.94], [-6.32, 5.84, 39.94], [0.52, 1.0, 38.25], [-3.39, 5.84, 38.25], [-4.37, 6.53, 36.56], [-6.32, 5.84, 36.56], [0.55, 0.99, 34.84], [-3.42, 5.86, 34.87], [-4.36, 6.55, 33.14], [-6.31, 5.83, 33.08], [0.33, 0.98, 31.5], [-3.24, 5.85, 31.54]], "relaxed_positions_A": [[-1.95, 8.28, 8.12], [0.01, 6.93, 8.11], [-3.9, 5.53, 10.04], [-5.86, 4.15, 10.04], [-1.95, 8.3, 12.0], [-3.91, 6.91, 11.99], [-3.91, 5.53, 13.95], [-1.96, 9.68, 13.95], [-1.96, 8.3, 15.91], [-3.91, 6.91, 15.91], [-3.91, 11.06, 17.86], [-1.96, 9.68, 17.86], [-1.96, 8.3, 19.82], [-3.91, 6.91, 19.82], [-3.91, 5.53, 21.77], [-1.96, 9.68, 21.77], [-1.96, 8.3, 23.73], [-3.91, 6.91, 23.73], [-3.89, 5.44, 25.6], [-5.85, 4.1, 25.69], [-1.84, 8.04, 27.51], [-3.97, 6.95, 27.41], [-4.39, 5.56, 29.26], [-6.2, 3.69, 29.48], [-1.95, 9.17, 6.87], [0.01, 6.05, 6.9], [-5.86, 8.28, 8.12], [-3.9, 6.93, 8.11], [-7.81, 5.53, 10.04], [1.96, 4.15, 10.04], [-5.86, 8.3, 12.0], [0.0, 1.38, 11.99], [0.0, 0.0, 13.95], [1.96, 4.15, 13.95], [1.96, 2.77, 15.91], [0.0, 1.38, 15.91], [0.0, 5.53, 17.86], [1.96, 4.15, 17.86], [-5.87, 8.3, 19.82], [0.0, 1.38, 19.82], [0.0, 0.0, 21.77], [1.96, 4.15, 21.77], [-5.87, 8.3, 23.73], [0.0, 1.38, 23.73], [0.1, 0.1, 25.73], [2.03, 4.27, 25.62], [2.15, 3.04, 27.61], [0.18, 1.63, 27.63], [-7.29, 5.99, 29.6], [3.22, 3.86, 29.68], [1.96, 3.64, 6.87], [-3.9, 6.05, 6.9], [-1.95, 2.75, 8.12], [0.01, 1.4, 8.11], [0.01, 5.53, 10.04], [-1.95, 4.15, 10.04], [-1.95, 2.77, 12.0], [0.0, 6.91, 11.99], [0.0, 5.53, 13.95], [-1.96, 4.15, 13.95], [-1.96, 2.77, 15.91], [0.0, 6.91, 15.91], [-3.91, 5.53, 17.86], [-1.96, 4.15, 17.86], [-1.96, 2.77, 19.82], [0.0, 6.91, 19.82], [0.0, 5.53, 21.77], [-1.96, 4.15, 21.77], [-1.96, 2.77, 23.73], [0.0, 6.91, 23.73], [-0.03, 5.45, 25.68], [-1.98, 4.02, 25.76], [-2.04, 2.59, 27.77], [0.03, 6.56, 27.79], [-0.67, 5.44, 29.93], [-2.56, 3.97, 29.63], [-1.95, 3.64, 6.87], [0.01, 0.52, 6.9], [1.18, 6.88, 53.07], [-0.61, 6.08, 53.6], [2.38, 3.96, 51.77], [2.41, 6.02, 51.76], [1.4, 6.73, 50.06], [-0.55, 6.04, 50.07], [-1.53, 6.72, 48.38], [2.38, 6.03, 48.38], [1.4, 6.72, 46.69], [-0.55, 6.03, 46.69], [-1.53, 6.72, 45.0], [2.38, 6.03, 45.0], [1.4, 6.72, 43.31], [-0.55, 6.03, 43.31], [2.38, 3.96, 41.62], [2.38, 6.03, 41.62], [1.4, 6.72, 39.93], [-0.55, 6.03, 39.93], [-1.53, 6.72, 38.23], [2.38, 6.03, 38.23], [1.4, 6.72, 36.54], [-0.55, 6.03, 36.54], [-1.56, 6.73, 34.88], [2.39, 6.02, 34.87], [1.38, 6.73, 33.24], [-0.56, 6.01, 33.25], [-1.49, 6.6, 31.5], [2.19, 6.15, 31.46], [-2.73, 9.65, 53.07], [-4.52, 8.84, 53.6], [-1.53, 6.73, 51.77], [-1.51, 8.78, 51.76], [-2.51, 9.49, 50.06], [-4.46, 8.8, 50.07], [2.38, 3.96, 48.38], [-1.53, 8.8, 48.38], [-2.51, 9.49, 46.69], [-4.46, 8.8, 46.69], [2.38, 3.96, 45.0], [-1.53, 8.8, 45.0], [-2.51, 9.49, 43.31], [-4.46, 8.8, 43.31], [-1.53, 6.72, 41.62], [-1.53, 8.8, 41.62], [-2.51, 9.49, 39.93], [-4.46, 8.8, 39.93], [2.38, 3.96, 38.23], [-1.53, 8.8, 38.23], [-2.51, 9.49, 36.54], [-4.46, 8.8, 36.54], [2.4, 3.95, 34.85], [-1.53, 8.81, 34.85], [-2.5, 9.48, 33.12], [-4.46, 8.81, 33.12], [2.36, 4.08, 31.49], [-1.37, 8.65, 31.54], [-0.77, 4.12, 53.07], [-2.57, 3.31, 53.6], [0.43, 1.2, 51.77], [0.45, 3.25, 51.76], [-0.55, 3.96, 50.06], [-2.51, 3.27, 50.07], [-3.49, 3.96, 48.38], [0.43, 3.27, 48.38], [-0.55, 3.96, 46.69], [-2.51, 3.27, 46.69], [-3.49, 3.96, 45.0], [0.43, 3.27, 45.0], [-0.55, 3.96, 43.31], [-2.51, 3.27, 43.31], [0.43, 1.19, 41.62], [0.43, 3.27, 41.62], [-0.55, 3.96, 39.93], [-2.51, 3.27, 39.93], [-3.49, 3.96, 38.23], [0.43, 3.27, 38.23], [-0.55, 3.96, 36.54], [-2.51, 3.27, 36.54], [-3.48, 3.97, 34.86], [0.46, 3.25, 34.86], [-0.52, 3.96, 33.2], [-2.45, 3.24, 33.22], [-3.35, 3.88, 31.52], [0.43, 3.4, 31.43], [-4.69, 6.88, 53.07], [-6.48, 6.08, 53.6], [-3.48, 3.96, 51.77], [-3.46, 6.02, 51.76], [-4.46, 6.73, 50.06], [-6.42, 6.04, 50.07], [0.43, 1.19, 48.38], [-3.48, 6.03, 48.38], [-4.46, 6.72, 46.69], [-6.42, 6.03, 46.69], [0.43, 1.19, 45.0], [-3.48, 6.03, 45.0], [-4.46, 6.72, 43.31], [-6.42, 6.03, 43.31], [-3.49, 3.96, 41.62], [-3.48, 6.03, 41.62], [-4.46, 6.72, 39.93], [-6.42, 6.03, 39.93], [0.43, 1.19, 38.23], [-3.48, 6.03, 38.23], [-4.46, 6.72, 36.54], [-6.42, 6.03, 36.54], [0.43, 1.18, 34.84], [-3.51, 6.04, 34.85], [-4.51, 6.75, 33.16], [-6.46, 6.05, 33.09], [0.26, 1.29, 31.47], [-3.48, 5.97, 31.55]], "largest_force_eV_per_A": 0.069}, "notes_on_the_results": {"warnings": ["Alone, the slab of SiGe has states deep in its gap, as a face that isn't fully reconstructed does. Its bare levels, the dipole and the work may therefore be far from a real surface's, and so may the line-up where the crystals hardly bond.", "The joined cell has rearranged, moving an atom of Si in SiGe by 1.3 Å, and another search could end elsewhere."]}, "run_times": ["structure search with the learned potential PET-MAD and D3 (190 atoms): 353 s on 16 vCPUs (AMD EPYC).", "r²SCAN+rVV10 potentials and edges of a bulk crystal in our DFT code, 2 runs (2 atoms): 3 to 4 s each on 16 vCPUs (AMD EPYC).", "HSE06 band edges of a bulk crystal in our DFT code, 2 runs (2 atoms): 4 to 8 s each on 16 vCPUs (AMD EPYC, Intel Xeon).", "r²SCAN+rVV10 relaxation of a slab in our DFT code, 3 runs (78 to 190 atoms): 99 to 880 s each on 16 vCPUs (AMD EPYC, Intel Xeon).", "r²SCAN+rVV10 single point of a slab in our DFT code, 3 runs (78 to 190 atoms): 38 to 166 s each on 16 vCPUs (AMD EPYC, Intel Xeon)."]}